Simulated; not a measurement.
{"formula": "Tc2SeS3", "space_group": "P-1", "property": "Bader charges", "method": {"name": "r²SCAN+rVV10, with Bader's analysis of the density", "program": "our DFT code", "known_error": "In our tests on over 100 crystals, our DFT code's and VASP's mean charges of an element differed by 0.01 e in the median, and by about 0.3 e at most, in perchlorates, where our DFT code's match a calculation with all the electrons."}, "notes": ["Sites are numbered by element in the order of the structure's list, and are given only where an element's atoms differ by 0.05 e or more.", "A Bader charge is not an oxidation state: in a salt it's usually smaller, and in an alloy it also counts how the atoms share the space.", "Our own script averages the atoms' charges, and gives any maximum of the density on a bond between two like atoms of a non-metal or metalloid to those atoms."], "caution": "The crystal's structure or ground state is in some doubt; see the notes after the results.", "values": {"mean_charges_e": {"Tc": 0.97, "Se": -0.39, "S": -0.51}, "charges_of_unlike_sites_e": {"S1": -0.52, "S2": -0.49, "S3": -0.54}, "mean_basin_volumes_Å3": {"Tc": 12.5, "Se": 24.2, "S": 21.4}}, "structure": {"cell": {"a": 6.423, "b": 6.57, "c": 6.418, "alpha": 91.08, "beta": 104.39, "gamma": 118.91}, "sites": [["Tc", "2i", 0.0117, 0.2076, 0.0022], ["Tc", "2i", 0.4368, 0.1875, 0.0067], ["Se", "2i", 0.2528, 0.6305, 0.2172], ["S", "2i", 0.2346, 0.8532, 0.7532], ["S", "2i", 0.2402, 0.1106, 0.2806], ["S", "2i", 0.278, 0.3943, 0.7868]], "relaxed_in": "r²SCAN+rVV10", "starting_structure": "a guess, made by putting other elements into another crystal's structure, and relaxing or resizing it with learned potentials"}, "ground_state": {"method": "r²SCAN+rVV10", "program": "our DFT code", "energy_above_hull_meV_per_atom": 5, "magnetic_order": "none"}, "notes_on_the_results": {"notes": ["The remaining notes are on the crystal's structure and ground state.", "At its size, the gap in r²SCAN+rVV10 is typically 20 to 40% too narrow, by our tests, and can be under half the real one."]}, "run_times": {"this_property": ["Our DFT code, r²SCAN+rVV10 single point with Bader charges (12 atoms, 180 k-points): 31 s on 16 vCPUs (Intel Xeon)."]}}